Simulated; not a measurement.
{"formula": "Zr2Rh5Ir", "space_group": "Pbam", "property": "plasma frequency and Fermi velocity", "method": {"name": "r²SCAN", "program": "The DFT code and BoltzTraP2 26.3.1", "known_error": "In our tests on 28 metals, its plasma frequencies missed the measured ones by 13% in the median and were mostly too high, most of all in the magnets Fe and FeSn, at 1.7 and 2.6 times the measured."}, "notes": ["BoltzTraP2 interpolated the bands from 2608 irreducible k-points. The sums over the Fermi surface are at 300 K, without spin–orbit coupling. The plasma frequency is Drude's, unscreened. All electrons are taken to have one mean free path λ, which isn't calculated. Correlations that make electrons heavier are left out."], "values": {"plasma_frequency_eV": 5.05, "rms_fermi_velocity_1e5_m_per_s": 4.44, "resistivity_times_mean_free_path_1e-16_ohm_m2": 9.33, "lowest_plasma_frequency_eV": 4.72, "highest_plasma_frequency_eV": 5.52, "resistivity_times_mean_free_path_along_best_axis_1e-16_ohm_m2": 8.08, "resistivity_times_mean_free_path_along_worst_axis_1e-16_ohm_m2": 10.8}, "structure": {"cell": {"a": 5.564, "b": 11.128, "c": 3.934}, "sites": [["Zr", "4g", 0.2483, 0.1257, 0], ["Rh", "2b", 0, 0, 0.5], ["Rh", "4g", 0.2487, 0.3761, 0], ["Rh", "4h", 0.0015, 0.7488, 0.5], ["Ir", "2d", 0, 0.5, 0.5]], "relaxed_in": "r²SCAN", "starting_structure": "a guess, made by putting other elements into another crystal's structure, and relaxing or resizing it with learned potentials"}, "ground_state": {"method": "r²SCAN", "program": "dft", "energy_above_hull_meV_per_atom": 0, "magnetic_order": "none"}, "notes_on_the_results": {"notes": ["The plasma frequency is 5.52 eV along a, 4.88 along c and 4.72 along b, with a root mean square of 5.05. On their own k-mesh, these sums have 0.75 states per eV and atom at the Fermi level.", "The resistivity times λ is 8.08 × 10⁻¹⁶ Ω m² along a, 9.52 along c and 10.8 along b, with a harmonic mean of 9.33."]}, "run_times": {"this_property": ["r²SCAN single point with band energies, 14 runs (16 atoms, 180 k-points): from 11 s (bands at 64 k-points) to 56 s (bands at 320 k-points) on 16 vCPUs, summing to 7.6 min.", "BoltzTraP2, band interpolation and Boltzmann transport, 5 runs (16 atoms): from 4 s (16 bands, 64 irreducible k-points) to 51 s (17 bands, 2,608 irreducible k-points) on 4 vCPUs (Intel Xeon), summing to 78 s.", "Together these used 2.1 vCPU-hours."]}}